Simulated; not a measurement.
{"subject": "a clean grain boundary", "material": "RhAl (CsCl type)", "boundary": "Σ3 (55-1)/(117)[1-10] asymmetric tilt boundary", "method": "Plane-wave PAW DFT in our DFT code, at 0 K, without vibrations or spin–orbit coupling. The cell is a periodic bicrystal of 244 atoms, with two equivalent boundaries about 13 Å apart. r²SCAN relaxed its atoms (to 0.01 eV/Å, from a shaken start in place of the program's test for saddles) and its third vector, with the other two held at r²SCAN's bulk lattice. The boundary's energy is the bicrystal's excess over the perfect crystal, on the same k-points in the plane. The work of separation is the energy to part one boundary into two faces in the same repeat, so it has no plastic work and no larger reconstruction. The faces are as the cut leaves them, and may keep part of the boundary. They may also be rough, or rebuild within that repeat as they relax. r²SCAN relaxed the faces on a coarser mesh, and their energy is on the bicrystal's. The values in PBEsol and RPBE are single points on r²SCAN's structures, scaled evenly to each method's own bulk volume. The bicrystal's mesh has 26 k-points, a Gaussian smearing of 0.15 eV is extrapolated to none, and the smooth cutoff's middle is 450 eV in r²SCAN, 450 eV in PBEsol and 450 eV in RPBE. The search for lower electronic states was on for these energies.", "search": "Potentials only proposed the structures. 2,029 trials, many with annealing, varied the grains' slide and the boundary's number of atoms, in repeats of up to 2 coincidence cells, at the crystal's own composition. Most ran on the learned potential NEP89, and the learned potential PET-MAD ranked the best. The first two searches, which were independent, ended on the same energy. r²SCAN relaxed 6 candidates, and this is the lowest that ended soundly, or the simplest within 0.003 J/m² plus 0.7% of it. The cut is the weakest that the potential found in 406 trials. It tried flat and wavy cuts, and others from annealing which side each atom goes to, on a fitted count of broken bonds.", "lab_check": "Our energies of conducting compounds' boundaries have no lab check, as we found no usable measurement.", "our_tests": "These are of samples from all our crystals. Of 62 boundaries searched again, about three times as long and from other seeds, 4 fell by 3 to 5% in energy and no other by over 1%. In 30, grains 1.7 times as thick changed the energy by 1.3% on average (at most 6.5%), and the excess volume by 0.03 Å (10% of its mean). Relaxing 13 again, with no symmetry and the program's own tolerances and test for saddles, left 12 within 0.5%, while one grain of the other transformed. On six, VASP's r²SCAN was within 3% of our DFT code's in the work of separation, and in the energy within 4%, or 0.003 J/m² for a twin of 0.02.", "doubts": ["Its work of separation is an upper bound, as a larger repeat or a further search may find a weaker cut."], "geometry": {"disorientation_deg": 60, "lower_grain's_directions": {"x": "[1-10]", "y": "[-1 -1 -10]"}, "r²SCAN_lattice_constants_A": [2.979, 2.979, 2.979], "in_series": ["the misorientation of the (111) twin, on other planes through [1-10], at 43.3° (the plane's inclination to (111))"]}, "boundary_energy_J_m2": {"r²SCAN": 1.411, "PBEsol": 1.381, "RPBE": 1.198}, "work_of_separation_J_m2": {"r²SCAN": 3.31, "PBEsol": 3.51, "RPBE": 2.71}, "agreement": "The methods agree on the sign of the boundary's energy, and span 15% of r²SCAN's value. The methods agree on the sign of the work of separation, and span 24% of r²SCAN's value.", "r²SCAN_plain_faces": {"about": "r²SCAN relaxed the perfect crystal's slab, 14 Å thick or more and in its smallest repeat, at the flat cut on this plane that the potential found weakest. Where the grains' planes differ, it's the mean of their two slabs. The work to those faces is the work of that cleaving less the boundary's energy.", "work_of_cleaving_the_perfect_crystal_J_m2": 4.9, "work_of_separation_to_those_faces_J_m2": 3.49}, "r²SCAN_form": {"about": "A bond joins unlike atoms within 3.22 Å, so any between like atoms go uncounted. An atom is disturbed if its nearest shells, of twelve or more atoms, lie, as a root mean square, over a tenth of the shortest bond from their places in either grain. A hole's radius is the distance from its middle to the nearest nucleus. Counts are for one boundary.", "excess_volume_A3_per_A2": 0.4, "repeat_in_coincidence_cells": 2, "repeat's_area_A2": 126.7, "the_boundary's_plane_is": "no mirror or glide plane", "disturbed_atoms_per_nm2": 40.2, "net_bonds_missing_per_nm2": 17.4, "bonds_cut_in_separation_per_nm2": 23.7, "shortest_distances_A": {"bicrystal": {"Al–Al": 2.7, "Al–Rh": 2.42, "Rh–Rh": 2.73}, "bulk": {"Al–Al": 2.98, "Al–Rh": 2.58, "Rh–Rh": 2.98}}, "roomiest_hole's_radius_A": {"bicrystal": 2.09, "bulk": 1.67}}, "r²SCAN_sites": {"about": "The 12 most disturbed of the boundary's unlike sites, and then the bulk's.", "columns": ["element", "height_over_the_boundary_A", "in_each_repeat", "bonds", "shortest_bond_A", "mean_bond_A", "voronoi_volume_A3", "bader_charge_e"], "rows": [["Al", 0.01, 1, 7, 2.46, 2.56, 13.8, 2.03], ["Al", 0.02, 1, 7, 2.46, 2.55, 13.7, 2.03], ["Rh", 0.63, 1, 6, 2.42, 2.46, 13.4, -2.63], ["Rh", 0.63, 1, 6, 2.42, 2.47, 13.4, -2.62], ["Rh", -0.6, 1, 8, 2.47, 2.57, 13.4, -2.88], ["Al", 1.22, 1, 6, 2.43, 2.52, 14.0, 2.0], ["Al", 1.22, 1, 6, 2.48, 2.53, 14.0, 1.98], ["Al", -0.06, 1, 7, 2.47, 2.67, 15.4, 1.94], ["Al", 0.62, 1, 7, 2.47, 2.65, 15.0, 1.97], ["Rh", -0.65, 1, 7, 2.43, 2.5, 12.9, -2.72], ["Rh", -0.19, 1, 6, 2.44, 2.64, 14.7, -1.45], ["Al", 0.27, 1, 6, 2.53, 2.71, 15.0, 1.81], ["Rh", "bulk", null, 8, 2.58, 2.58, 13.2, -2.15], ["Al", "bulk", null, 8, 2.58, 2.58, 13.2, 2.15]]}, "r²SCAN_other_forms": [{"repeat_in_coincidence_cells": 2, "boundary_energy_J_m2": 1.416, "excess_volume_A3_per_A2": 0.4}, {"repeat_in_coincidence_cells": 2, "boundary_energy_J_m2": 1.45, "excess_volume_A3_per_A2": 0.4}], "r²SCAN_structure": {"about": "The relaxed bicrystal, in Cartesian Å. One boundary lies at z = 13.12, and the other at about 1.", "cell": [[8.425, 0.0, 0.0], [2.106, 15.041, 0.0], [-1.998, 3.812, 26.241]], "atoms": ["Rh 5.23 3.79 0.22", "Rh 1.01 3.77 0.23", "Al 7.25 12.05 0.23", "Al 9.33 10.22 0.58", "Al 7.24 8.23 0.84", "Al 3.24 8.28 0.84", "Al 3.27 11.56 0.92", "Rh 5.29 10.02 1.04", "Rh 9.45 12.71 1.45", "Rh 5.29 12.87 1.50", "Al 3.14 14.29 1.53", "Al 7.38 14.35 1.62", "Rh 7.38 0.70 1.80", "Rh 3.15 0.74 1.80", "Al 5.26 2.21 2.06", "Al 1.05 2.20 2.06", "Al 5.26 5.29 2.18", "Al 1.05 5.27 2.18", "Rh 3.15 3.69 2.22", "Rh 7.36 3.68 2.21", "Rh 3.15 6.63 2.68", "Rh 7.37 6.61 2.68", "Al 1.05 8.08 2.69", "Al 5.26 8.12 2.76", "Rh 7.42 9.58 3.03", "Rh 3.14 9.60 3.04", "Al 5.29 11.05 3.26", "Al 9.47 11.04 3.27", "Rh 3.15 12.52 3.47", "Rh 7.38 12.53 3.50", "Al 9.48 14.01 3.64", "Al 5.27 14.04 3.67", "Rh 3.16 15.49 3.90", "Rh 7.37 15.51 3.92", "Al 7.37 1.95 4.05", "Al 3.15 1.96 4.05", "Rh 5.26 3.42 4.30", "Rh 1.05 3.41 4.30", "Al 3.15 4.86 4.45", "Al 7.37 4.86 4.45", "Rh 1.05 6.34 4.71", "Rh 5.26 6.35 4.71", "Al 7.37 7.82 4.87", "Al 3.16 7.82 4.88", "Rh 1.06 9.28 5.11", "Rh 5.27 9.29 5.13", "Al 7.38 10.75 5.31", "Al 3.16 10.75 5.32", "Rh 5.26 12.23 5.54", "Rh 9.49 12.24 5.55", "Al 7.37 13.70 5.73", "Al 3.16 13.71 5.74", "Rh 9.48 15.19 5.95", "Rh 5.27 15.19 5.96", "Al 1.05 1.63 6.15", "Al 5.26 1.64 6.16", "Rh 7.37 3.11 6.36", "Rh 3.16 3.11 6.37", "Al 5.26 4.59 6.56", "Al 1.05 4.59 6.57", "Rh 7.37 6.05 6.78", "Rh 3.15 6.05 6.79", "Al 1.05 7.52 6.99", "Al 5.27 7.52 6.99", "Rh 7.38 8.99 7.19", "Rh 3.16 8.99 7.19", "Al 1.06 10.45 7.40", "Al 5.27 10.45 7.41", "Rh 7.38 11.93 7.61", "Rh 3.16 11.93 7.61", "Al 5.27 13.40 7.82", "Al 9.48 13.41 7.83", "Rh 7.37 14.89 8.02", "Rh 3.16 14.89 8.02", "Al 7.37 1.33 8.24", "Al 3.16 1.34 8.24", "Rh 1.04 2.81 8.42", "Rh 5.27 2.81 8.43", "Al 7.37 4.29 8.66", "Al 3.15 4.29 8.66", "Rh 5.26 5.75 8.84", "Rh 1.04 5.76 8.87", "Al 7.37 7.23 9.09", "Al 3.16 7.22 9.10", "Rh 5.27 8.69 9.26", "Rh 1.06 8.70 9.26", "Al 3.16 10.19 9.52", "Al 7.38 10.18 9.52", "Rh 5.27 11.62 9.67", "Rh 1.06 11.63 9.67", "Al 7.38 13.08 9.92", "Al 3.16 13.09 9.93", "Rh 5.26 14.58 10.06", "Rh 9.48 14.60 10.08", "Al 7.37 16.04 10.30", "Al 3.16 16.07 10.33", "Rh 3.15 2.51 10.47", "Rh 7.38 2.52 10.50", "Al 1.06 4.00 10.71", "Al 5.24 3.99 10.72", "Rh 7.39 5.44 10.94", "Rh 3.11 5.46 10.94", "Al 5.27 6.92 11.22", "Al 1.06 6.96 11.29", "Rh 3.16 8.44 11.30", "Rh 7.38 8.41 11.30", "Rh 7.38 11.35 11.76", "Rh 3.17 11.36 11.76", "Al 1.05 9.77 11.79", "Al 5.27 9.75 11.80", "Al 1.06 12.84 11.91", "Al 5.27 12.83 11.91", "Rh 7.38 14.31 12.17", "Rh 3.15 14.34 12.18", "Al 5.26 15.73 12.35", "Al 1.07 15.79 12.44", "Rh 5.24 2.17 12.47", "Rh 1.08 2.33 12.52", "Rh 5.24 5.02 12.93", "Al 7.26 3.48 13.06", "Al 7.29 6.77 13.13", "Al 3.29 6.82 13.14", "Al 1.20 4.82 13.39", "Al 3.28 2.99 13.74", "Rh 1.09 11.27 13.75", "Rh 5.30 11.26 13.75", "Rh 7.42 9.20 14.05", "Rh 3.19 9.21 14.06", "Al 3.21 15.68 14.34", "Al 7.41 15.67 14.34", "Rh 1.09 7.12 14.42", "Al 5.31 13.65 14.56", "Al 1.12 13.66 14.56", "Rh 5.30 7.16 14.62", "Rh 7.43 5.09 14.93", "Al 7.41 11.62 14.96", "Rh 3.23 5.14 14.96", "Al 3.20 11.63 14.97", "Rh 5.34 3.03 15.29", "Rh 1.12 3.03 15.31", "Al 1.10 9.49 15.45", "Al 5.31 9.50 15.47", "Rh 1.11 15.97 15.71", "Rh 5.31 15.99 15.72", "Al 7.44 7.50 15.91", "Al 3.19 7.53 15.92", "Rh 7.42 13.94 16.14", "Rh 3.22 13.95 16.14", "Al 1.10 5.42 16.31", "Al 5.34 5.39 16.34", "Rh 1.10 11.93 16.56", "Rh 5.32 11.92 16.56", "Al -0.99 3.32 16.71", "Al 3.22 3.33 16.72", "Rh 7.43 9.86 16.98", "Rh 3.20 9.86 16.98", "Al 7.43 16.34 17.15", "Al 3.21 16.33 17.17", "Rh 1.10 7.79 17.41", "Rh 5.32 7.80 17.44", "Al 1.11 14.28 17.57", "Al 5.32 14.27 17.58", "Rh 3.21 5.73 17.83", "Rh 7.44 5.73 17.83", "Al 7.42 12.21 18.00", "Al 3.21 12.21 18.00", "Rh 1.11 3.66 18.21", "Rh 5.32 3.66 18.22", "Al 1.10 10.16 18.41", "Al 5.32 10.16 18.41", "Rh 1.11 16.64 18.65", "Rh 5.32 16.64 18.65", "Al 3.21 8.10 18.85", "Al 7.42 8.09 18.85", "Rh 7.43 14.59 19.08", "Rh 3.21 14.59 19.09", "Al 5.32 6.03 19.27", "Al 1.11 6.03 19.27", "Rh 1.10 12.52 19.47", "Rh 5.32 12.52 19.48", "Al 3.21 3.96 19.68", "Al -1.00 3.96 19.68", "Rh 3.21 10.46 19.89", "Rh 7.43 10.46 19.90", "Al 3.21 16.95 20.11", "Al 7.43 16.95 20.11", "Rh 1.11 8.40 20.32", "Rh 5.32 8.40 20.33", "Al 1.10 14.89 20.54", "Al 5.32 14.89 20.54", "Rh 3.21 6.33 20.74", "Rh -1.00 6.33 20.74", "Al 7.42 12.83 20.94", "Al 3.21 12.82 20.95", "Rh 5.32 4.27 21.13", "Rh 1.11 4.26 21.13", "Al 1.11 10.76 21.36", "Al 5.32 10.76 21.36", "Rh 5.32 17.25 21.56", "Rh 1.11 17.25 21.56", "Al 3.21 8.69 21.80", "Al 7.43 8.69 21.80", "Rh 3.21 15.20 22.00", "Rh 7.42 15.20 22.00", "Al 5.32 6.64 22.22", "Al 1.11 6.64 22.22", "Rh 1.10 13.12 22.38", "Rh 5.33 13.12 22.38", "Al 3.21 4.58 22.63", "Al -1.00 4.57 22.64", "Rh 3.21 11.05 22.78", "Rh 7.43 11.06 22.81", "Al 7.43 17.57 23.05", "Al 3.21 17.55 23.07", "Rh 5.33 8.99 23.23", "Rh 1.11 9.00 23.24", "Al 5.31 15.52 23.50", "Al 1.10 15.53 23.50", "Rh 3.22 6.94 23.65", "Rh -0.99 6.93 23.66", "Al 3.19 13.46 23.88", "Al 7.43 13.43 23.91", "Rh 5.31 4.91 24.07", "Rh 1.12 4.91 24.07", "Al 5.35 11.32 24.29", "Al 1.10 11.35 24.31", "Rh 5.32 17.90 24.50", "Rh 1.10 17.93 24.51", "Al 3.22 9.35 24.74", "Al -0.99 9.36 24.76", "Rh 7.41 15.82 24.90", "Rh 3.19 15.82 24.93", "Al 5.33 7.22 25.25", "Rh 5.30 13.72 25.25", "Al 1.12 7.23 25.25", "Rh 1.10 13.76 25.28", "Rh 3.23 11.70 25.59", "Al -1.01 5.20 25.65", "Al 3.22 5.20 25.65", "Rh 7.44 11.73 25.79", "Al 3.23 18.23 25.87", "Al 7.43 18.21 25.88", "Rh 5.34 9.64 26.16", "Rh 1.11 9.66 26.17"]}, "run_times": ["search for the boundary's low forms, on the learned potential NEP89 (in LAMMPS) and the learned potential PET-MAD, 4 runs: 1,401 to 1,806 s each on 16 vCPUs (AMD EPYC).", "r²SCAN relaxation of the bulk, in our DFT code (2 atoms): 17 s on 16 vCPUs (AMD EPYC).", "r²SCAN relaxation of one form of the boundary, with single points of it and of the perfect crystal, in our DFT code, 3 runs (224 to 244 atoms): 534 to 873 s each on 32 vCPUs (AMD EPYC, Intel Xeon).", "r²SCAN relaxation of one form of the boundary, with single points of it and of the perfect crystal, in our DFT code, 3 runs (118 to 122 atoms): 378 to 698 s each on 16 vCPUs (AMD EPYC).", "r²SCAN single points of the bicrystal and the perfect crystal, in our DFT code, 3 runs (224 to 244 atoms): 1,673 to 4,543 s each on 32 vCPUs (AMD EPYC, Intel Xeon).", "search for the weakest cut, on the learned potential PET-MAD (244 atoms): 265 s on 16 vCPUs (AMD EPYC).", "r²SCAN relaxation and single point of the cleaved cell, in our DFT code, 2 runs (244 atoms): 2,248 to 4,335 s each on 32 vCPUs (AMD EPYC, Intel Xeon).", "search for the weakest cut, by annealing on broken bonds and then on the learned potential PET-MAD (244 atoms): 311 s on 16 vCPUs (AMD EPYC).", "r²SCAN relaxation and single point of the cleaved cell, in our DFT code, 3 runs (68 to 244 atoms): 34 to 97 s each on one H100.", "PBEsol relaxation of the bulk, in our DFT code (2 atoms): 13 s on 16 vCPUs (AMD EPYC).", "PBEsol single points of the bicrystal and the perfect crystal, in our DFT code (244 atoms): 1,614 s on 32 vCPUs (Intel Xeon).", "PBEsol single point of the cleaved cell, in our DFT code (244 atoms): 37 s on one H100.", "RPBE relaxation of the bulk, in our DFT code (2 atoms): 14 s on 16 vCPUs (AMD EPYC).", "RPBE single points of the bicrystal and the perfect crystal, in our DFT code (244 atoms): 1,776 s on 32 vCPUs (AMD EPYC).", "RPBE single point of the cleaved cell, in our DFT code (244 atoms): 42 s on one H100.", "search for the perfect crystal's weakest flat cut, on the learned potential PET-MAD (68 atoms): 29 s on 8 vCPUs (AMD EPYC)."]}